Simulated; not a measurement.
{"formula": "KHoSiS4", "space_group": "P2_1", "property": "Bader charges", "method": {"name": "r²SCAN, with Bader's analysis of the density", "program": "our DFT code", "known_error": "In our tests on ten compounds of lanthanides with 4f in the core, our DFT code's charge on the lanthanide was 0.03 to 0.08 e higher than VASP's, and no other element's differed by more."}, "notes": ["A Bader charge is not an oxidation state: in a salt it's usually smaller, and in an alloy it also counts how the atoms share the space.", "Our own script averages the atoms' charges, and gives any maximum of the density on a bond between two like atoms of a non-metal or metalloid to those atoms.", "The remaining notes are on the crystal's structure and ground state.", "Ho is calculated as trivalent, with its 4f electrons held in the core, so their moment and levels are left out. Its PAW file is pslibrary's, regenerated with an added f projector that was set by agreement with VASP.", "The gap in r²SCAN is usually too narrow, but the 4f levels that are left out, above all Pr's and Tb's, can really lie inside a wide gap, and make the real one narrower still."], "values": {"mean_charges_e": {"K": 0.86, "Ho": 2.0, "Si": 2.72, "S": -1.39}, "mean_basin_volumes_Å3": {"K": 22.2, "Ho": 15.4, "Si": 5.3, "S": 32.3}}, "structure": {"cell": {"a": 6.375, "b": 6.6, "c": 8.584, "beta": 107.44}, "sites": [["K", "2a", 0.2323, 0, 0.4353], ["Ho", "2a", 0.2706, 0.0216, 0.9502], ["Si", "2a", 0.2779, 0.484, 0.1739], ["S", "2a", 0.0772, 0.4282, 0.9318], ["S", "2a", 0.08, 0.4851, 0.3298], ["S", "2a", 0.4761, 0.7492, 0.2], ["S", "2a", 0.48, 0.752, 0.78]], "relaxed_in": "r²SCAN", "starting_structure": "a guess, made by putting other elements into another crystal's structure, and relaxing or resizing it with learned potentials"}, "ground_state": {"method": "r²SCAN", "program": "our DFT code", "energy_above_hull_meV_per_atom": 0, "magnetic_order_without_4f_moments": "none"}, "run_times": {"this_property": ["Our DFT code, r²SCAN single point with Bader charges (14 atoms, 120 k-points): 14 s on 16 vCPUs (Intel Xeon)."]}}